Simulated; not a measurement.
{"property": "segregation of a dopant, solute or vacancy to a planar fault", "host": "NiAl", "host_structure": "B2", "fault": "antiphase boundary on (1 1 0), with a shift of 1/2[1 -1 1]", "guest": "Ge on a site of Ni", "series": ["Guests on sites of Ni at the antiphase boundary on (1 1 0), with a shift of 1/2[1 -1 1] in B2 NiAl"], "definition": "A segregation energy is that of the cell with the guest at a site, less that with it at the reference, 11.2 Å from the fault's middle. A negative one means that the fault binds the guest. As the clean fault relaxed, its two sides moved 0.8 Å sideways from the ideal structure's.", "method": "r²SCAN, with plane waves and PAW, in a fixed periodic cell of 144 sites, in which the faults lie 24 Å apart and the guest 8.1 Å from its images. The learned potential PET-MAD, which knows no charge, relaxed 15 starts, with the guest or its neighbours pushed off each site. r²SCAN relaxed every atom, from each ideal site, keeping each start's symmetry. The plane waves faded out smoothly about a cutoff of 480 eV, with Gaussian smearing of 0.2 eV, and energies are taken to zero width. It was relaxed on 3×3×1 k-points, and its energy is on 9×8×2. The DFT code's search for lower electronic states ran on each final structure, on the coarser mesh, and included magnetic ones. PBEsol and RPBE repeated the main sites as single points on r²SCAN's structures, at 360 and 360 eV. The structures were scaled by 0.999 for PBEsol and 1.018 for RPBE, which brings the pure host to that functional's own volume. There is no spin–orbit coupling, and no vibration or temperature. Neighbours are listed out to 3.03 Å, or to 1.22 times the nearest one's distance if that is more.", "known_errors": "These segregation energies haven't been checked against measurements. Wider or longer cells, or denser k-meshes, moved the energies of ten substitutional solutes in nonmagnetic elemental metals by 0.005 eV (5%) on average, and at most by 0.02. Larger cells weren't tried in compounds. A search with three times the starts and no symmetry changed one of 13 cases drawn at random, none of them an interstitial, by over 0.01 eV. That was Ni in TiN, by 0.06, which can leave its site in several directions. A metal's expansion is an estimate, corrected by the finer mesh's stress and a guessed stiffness, and can differ by 0.05 Å from its relaxed structure's.", "segregation_energy_on_the_site_nearest_the_fault's_middle_eV": {"r2SCAN": -0.715, "PBEsol": -0.696, "RPBE": -0.641}, "agreement": "The methods agree on the sign. They span 0.074, or 11% of their mean size.", "sites": [{"height_ang": -1.04, "segregation_energy_eV": {"r2SCAN": -0.715, "PBEsol": -0.696, "RPBE": -0.641}, "r2SCAN": {"without_the_guest": {"neighbours_ang": "2 Al at 2.468, 2 Al at 2.477, 2 Al at 2.484, 1 Al at 2.497, 2 Ni at 2.673, 4 Ni at 2.864", "bader_charge_e": -1.8}, "neighbours_ang": "2 Ni at 2.444, 1 Al at 2.517, 2 Al at 2.565, 2 Al at 2.641, 2 Al at 2.729, 2 Ni at 2.841, 1 Ni at 3.016", "move_off_the_site_ang": 0.26, "segregation_on_the_coarser_mesh_eV": -0.685}}, {"height_ang": -3.07, "segregation_energy_eV": {"r2SCAN": 0.095, "PBEsol": 0.095, "RPBE": 0.083}, "r2SCAN": {"without_the_guest": {"neighbours_ang": "2 Al at 2.449, 6 Al at 2.480, 1 Ni at 2.835, 4 Ni at 2.864, 1 Ni at 2.874", "bader_charge_e": -2.0}, "neighbours_ang": "2 Al at 2.553, 2 Al at 2.575, 2 Al at 2.590, 2 Al at 2.603, 1 Ni at 2.808, 2 Ni at 2.833, 1 Ni at 2.847, 1 Ni at 2.889, 1 Ni at 2.935", "move_off_the_site_ang": 0.05, "bader_charge_e": -1.69, "segregation_on_the_coarser_mesh_eV": 0.09}}, {"height_ang": -5.08, "segregation_energy_eV": {"r2SCAN": -0.035}, "r2SCAN": {"without_the_guest": {"neighbours_ang": "2 Al at 2.476, 6 Al at 2.484, 1 Ni at 2.835, 2 Ni at 2.864, 3 Ni at 2.874", "bader_charge_e": -1.92}, "neighbours_ang": "2 Al at 2.581, 4 Al at 2.591, 2 Al at 2.604, 4 Ni at 2.836, 1 Ni at 2.880, 1 Ni at 2.896", "move_off_the_site_ang": 0.02, "bader_charge_e": -1.62, "segregation_on_the_coarser_mesh_eV": -0.047}}, {"height_ang": -9.14, "segregation_energy_eV": {"r2SCAN": 0.0}, "r2SCAN": {"without_the_guest": {"neighbours_ang": "8 Al at 2.481, 1 Ni at 2.856, 5 Ni at 2.864", "bader_charge_e": -1.93}, "neighbours_ang": "4 Al at 2.585, 2 Al at 2.593, 2 Al at 2.602, 2 Ni at 2.833, 1 Ni at 2.841, 1 Ni at 2.854, 2 Ni at 2.878", "move_off_the_site_ang": 0.01, "bader_charge_e": -1.63, "segregation_on_the_coarser_mesh_eV": 0.003}}, {"height_ang": -11.16, "role": "the reference", "stands_at_eV": 0.0, "r2SCAN": {"without_the_guest": {"neighbours_ang": "8 Al at 2.480, 6 Ni at 2.864", "bader_charge_e": -1.94}, "neighbours_ang": "4 Al at 2.585, 4 Al at 2.595, 2 Ni at 2.835, 2 Ni at 2.860, 1 Ni at 2.867, 1 Ni at 2.873", "move_off_the_site_ang": 0.0, "bader_charge_e": -1.64}}], "relaxation_volume_at_the_reference_from_the_cell's_pressure_r2SCAN_ang3": 7.4, "clean_fault_r2SCAN": {"energy_mJ_per_m2": 550, "expansion_along_the_normal_ang": 0.09, "volume_for_each_site_ang3": 11.79}, "perfect_crystal_r2SCAN": {"space_group": "Pm-3m (221)", "unstrained_cell_to_which_the_indices_refer": {"a_ang": 2.864, "b_ang": 2.864, "c_ang": 2.864, "alpha": 90.0, "beta": 90.0, "gamma": 90.0}, "bulk_modulus_at_fixed_shape_and_sites_GPa": 176}, "structures_r2SCAN": {"about": "The atoms are those nearest the guest, in Å from it, with z along the fault's normal.", "cell_ang": [[0.0, 8.1, 0.0], [-8.592, 0.0, 0.0], [-1.432, -2.842, 24.389]], "at_a_height_of_-1.04_ang": ["Ge 0.000 0.000 0.000", "Ni 1.409 -0.695 1.873", "Ni -1.410 -0.694 1.871", "Al -0.001 1.461 2.049", "Al 1.499 -2.059 -0.302", "Al -1.502 -2.058 -0.302", "Al 1.452 2.186 -0.287", "Al -1.456 2.186 -0.288", "Al 1.451 0.084 -2.308", "Al -1.456 0.084 -2.308", "Ni 2.826 0.081 -0.254", "Ni -2.830 0.081 -0.253", "Ni -0.002 -1.968 -2.286", "Ni -0.002 2.158 -2.318", "Al -0.002 -2.730 1.917", "Al 2.853 1.342 1.919", "Al -2.855 1.342 1.919", "Al -0.001 -0.674 3.903", "Ni -0.002 -3.968 -0.277", "Ni 1.453 3.393 1.873", "Ni 2.861 -1.931 -2.284", "Ni -2.864 -1.931 -2.283", "Ni -1.456 3.393 1.873", "Ni 2.854 2.088 -2.255", "Ni -2.858 2.087 -2.256", "Ni -0.002 0.110 -4.262", "Al 2.884 -2.702 1.924", "Al -2.885 -2.702 1.924", "Ni 1.455 1.351 3.938", "Ni -1.458 1.351 3.939"], "at_the_reference": ["Ge 0.000 0.000 0.000", "Al 1.492 2.110 0.000", "Al -1.493 2.109 -0.001", "Al 1.489 -2.114 -0.003", "Al -1.490 -2.114 -0.004", "Al 1.493 -0.004 2.121", "Al -1.495 -0.005 2.121", "Al 1.493 -0.004 -2.124", "Al -1.493 -0.004 -2.123", "Ni 2.834 -0.002 0.001", "Ni -2.835 -0.003 0.002", "Ni -0.001 2.016 2.025", "Ni 0.000 2.018 -2.028", "Ni -0.001 -2.028 2.027", "Ni 0.000 -2.029 -2.034", "Ni -0.001 4.047 0.001", "Ni 2.864 2.016 2.028", "Ni -2.866 2.015 2.028", "Ni 2.863 2.020 -2.029", "Ni -2.864 2.019 -2.030", "Ni -0.001 -0.001 4.052", "Ni 2.863 -2.029 2.026", "Ni -2.864 -2.029 2.026", "Ni 2.865 -2.025 -2.031", "Ni -2.865 -2.026 -2.031", "Ni 0.000 0.000 -4.061"]}, "run_times": ["r²SCAN relaxation of the perfect crystal, in the DFT code (2 atoms): 16 s on 8 vCPUs (AMD EPYC).", "a search of a boundary's structures on the learned potential PET-MAD (24 atoms): 40 s on 16 vCPUs (AMD EPYC).", "r²SCAN relaxation of a fault, with single points of it and of the perfect crystal, in the DFT code (24 atoms): 543 s on 16 vCPUs (AMD EPYC).", "a search of a guest's sites and forms on the learned potential PET-MAD (144 atoms): 66 s on 16 vCPUs (AMD EPYC).", "r²SCAN runs of the wide cell without a guest, in the DFT code, 2 runs (144 atoms): 386 to 497 s each on 16 vCPUs (AMD EPYC).", "r²SCAN relaxation and single point of a guest at one site, in the DFT code, 5 runs (144 atoms): 602 to 1,222 s each on 32 vCPUs (AMD EPYC, Intel Xeon).", "PBEsol search for the perfect crystal's volume, in the DFT code (2 atoms): 5 s on 8 vCPUs (AMD EPYC).", "PBEsol single points on r²SCAN's structures, in the DFT code, 3 runs (144 atoms): 572 to 734 s each on 16 vCPUs (AMD EPYC).", "RPBE search for the perfect crystal's volume, in the DFT code (2 atoms): 7 s on 8 vCPUs (AMD EPYC).", "RPBE single points on r²SCAN's structures, in the DFT code, 3 runs (144 atoms): 618 to 678 s each on 16 vCPUs (AMD EPYC, Intel Xeon)."]}